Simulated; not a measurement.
{"title": "Diffusion of Mg through TiSi₂, as an interstitial", "series": ["Guests in TiSi₂, between the sites", "Mg in silicides, between the sites"], "method": "Plane-wave PAW DFT in our DFT code, in a neutral periodic cell of the ideal crystal, of fixed size, at 0 K, with no zero-point energy or spin–orbit coupling. The learned potential PET-OMat-S 1.0 proposed starting structures, and gives none of the values. r²SCAN relaxed them with quicker settings: a 2×2×2 k-mesh, a smearing of 0.2 eV, coarser grids, larger cores for a host's late metals, and plane waves that fade out around 390 eV. r²SCAN's energies are single points at those structures, on a 6×6×5 mesh (interpolated from a coarser one) with that cutoff at 390 eV and a search for lower electronic and magnetic states, and are extrapolated from a smearing of 0.1 eV to none. PBEsol, RPBE and optB86b-vdW gave single points on the coarse mesh, with spin only where r²SCAN has moments and with those structures stretched to each one's own lattice, and take r²SCAN's correction for the mesh. As a second code, VASP repeated r²SCAN's single points on the coarse mesh, at 600 eV and with its own PAW datasets, and takes the same correction. It's left out where its run seems to have lost the guest's moment, or didn't converge.", "search": "The potential found 21 forms and tried 111 paths between them. r²SCAN then made 25 relaxations, screened the saddles that could matter by single points, and made 21 climbing-image elastic bands, from bent starts. No saddle's vibrations were calculated. The search lets the guest push out a host atom that stays near, but adds no other defect to the ideal crystal. This is diffusion through the perfect lattice, while in a real film grain boundaries are often much faster.", "definitions": "The migration barrier is the highest saddle of the lowest path found on which the guest can travel without end, over the defect's lowest form. The highest saddle over the guest's own element is the solution energy plus the barrier. The guest comes from hexagonal close-packed Mg. A relaxation volume is by how much the defect would swell the crystal at a fixed shape (which the bulk modulus also assumes), and directions are on the conventional cell's three axes.", "known_errors": "Interstitials' barriers in compounds haven't been checked against measurements. In tests, a final mesh 1.6 times as dense moved 9 barriers by 0.01 eV on average (0.4% of their size, and 0.03 eV at most), and 21 vacancies' formation energies by 0.03 eV on average (1.4% of their size, and 0.13 eV at most). Cells of twice the size moved 14 barriers by 0.09 eV on average (3.0% of their size, and 0.39 eV at most), and 12 vacancies' formation energies by 0.07 eV on average (2.3% of their size, and 0.29 eV at most). VASP in our DFT code's place moved 7 barriers by 0.01 eV on average (0.3% of their size, and 0.02 eV at most), and 4 vacancies' formation energies by 0.01 eV on average (0.3% of their size, and 0.02 eV at most). The search can miss a lower path or form. Of 53 routes that a test searched again, twice as hard and with other potentials, 4 ended with a saddle or a resting form over 0.1 eV lower, and 2 with one that much higher, by up to 23% of the barrier. ", "host": {"name": "TiSi₂", "structure": "the C54 phase", "space_group": "Fddd (70)", "r²SCAN lattice constants, Å": [4.779, 8.227, 8.523], "r²SCAN bulk modulus, GPa": 151, "supercell": "96 sites, at least 11.85 Å from their images", "formation energy, eV per atom": {"r²SCAN": -0.53, "PBEsol": -0.67, "RPBE": -0.52, "optB86b-vdW": -0.55, "r²SCAN in VASP": -0.52}, "r²SCAN mean Bader charges, e": {"Ti": 1.25, "Si": -0.62}, "r²SCAN chemical potentials, in eV from the pure elements'": {"Ti-rich": {"Ti": 0.0, "Si": -0.79}, "Si-rich": {"Ti": -1.59, "Si": 0.0}}}, "values": {"migration barrier, eV": {"r²SCAN": 0.67, "PBEsol": 0.59, "RPBE": 0.59, "optB86b-vdW": 0.59, "r²SCAN in VASP": 0.67}, "solution energy, eV": {"r²SCAN": 3.63, "PBEsol": 3.95, "RPBE": 3.6, "optB86b-vdW": 3.59, "r²SCAN in VASP": 3.59}, "highest saddle over the guest's own element, eV": {"r²SCAN": 4.3, "PBEsol": 4.54, "RPBE": 4.19, "optB86b-vdW": 4.18, "r²SCAN in VASP": 4.26}, "directions": "That barrier is for travel along [1 0 1] or any equivalent.", "migration barrier in all three dimensions, eV": {"r²SCAN": 1.09, "PBEsol": 1.05, "RPBE": 1.01, "optB86b-vdW": 0.99, "r²SCAN in VASP": 1.09}, "with the guest never resting on a host atom's site": {"lowest such form over the lowest of all, eV": {"r²SCAN": 0.52, "PBEsol": 0.5, "RPBE": 0.52, "optB86b-vdW": 0.49, "r²SCAN in VASP": 0.52}, "migration barrier from that form, eV": {"r²SCAN": 0.96, "PBEsol": 0.92, "RPBE": 0.86, "optB86b-vdW": 0.86, "r²SCAN in VASP": 0.96}}, "agreement": "r²SCAN, PBEsol, RPBE and optB86b-vdW put the migration barrier from 0.59 to 0.67 eV, a spread of 12% of r²SCAN's value."}, "rates": {"about": "Each is log₁₀ of a rate in s⁻¹, as ν exp(−E/kT) with that functional's energy. ν is 3 THz, the frequency in a sine-shaped well of the limiting hop's r²SCAN height, length and mass. That leaves out the entropy and the number of equivalent hops, which can add two or more decades, and an error of 0.1 eV is 0.75 decades at 400 °C.", "one interstitial's passages over the highest saddle": {"100 °C": {"r²SCAN": 3.5, "PBEsol": 4.6, "RPBE": 4.5, "optB86b-vdW": 4.6}, "400 °C": {"r²SCAN": 7.5, "PBEsol": 8.1, "RPBE": 8.1, "optB86b-vdW": 8.1}, "800 °C": {"r²SCAN": 9.4, "PBEsol": 9.7, "RPBE": 9.7, "optB86b-vdW": 9.7}}}, "the lowest form, in r²SCAN": {"form": "The guest is on a site of Si, 0.17 Å from its centre. Empty or shared site: Si (3.3 Å from the guest). An atom of Si (2.5 Å from the guest) lies off the sites, 2.24 Å from an atom of Si. An atom of Si (4.1 Å from the guest) lies off the sites, 2.21 Å from an atom of Si.", "guest's nearest atoms' distances, Å": {"Si": [2.54, 2.59, 2.69, 2.72, 2.77, 2.98, 3.07, 3.11, 3.16], "Ti": [2.58, 2.69, 2.76, 2.88, 2.88]}, "guest's moment, μB": 0.0, "relaxation volume, Å³": 25.9, "atoms around the guest (x y z from it, Å)": "Si -0.40 1.83 1.71; Ti 1.24 -0.61 -2.17; Si -1.26 0.82 -2.11; Si 2.36 -1.28 0.03; Ti -1.25 -0.61 2.30; Si -2.39 -1.30 0.10; Ti -0.02 -2.76 0.07; Si 1.41 0.61 2.31; Ti 2.44 1.53 0.08; Ti -2.45 1.51 0.14; Si -1.16 -1.85 -2.03; Si 0.15 3.06 -0.11; Si 1.15 -1.92 2.16; Si 1.18 2.08 -2.07"}, "the highest saddle, in r²SCAN": {"on a hop in which": "an atom of Si moves 2.65 Å, an atom of Si moves 1.31 Å and an atom of Si moves 1.02 Å", "guest's nearest atoms' distances, Å": {"Si": [2.31, 2.43, 2.58, 2.7, 2.95, 2.98, 3.0], "Ti": [2.5, 2.73, 2.74, 2.97]}, "guest's Bader charge, e": 1.54, "guest's Bader volume, Å³": 4.9, "guest's moment, μB": 0.0, "relaxation volume, Å³": 25.8, "atoms around the guest (x y z from it, Å)": "Si -1.82 -1.11 0.90; Si 1.11 0.42 -2.12; Ti 2.23 1.13 0.18; Si -0.32 2.55 0.22; Si 2.07 -1.71 0.22; Ti -1.58 -1.08 -1.95; Ti 0.85 -1.07 2.38; Si -1.47 1.71 -1.90; Ti -2.74 1.12 0.22; Si 0.87 1.69 2.29; Si -1.59 0.54 2.49; Si 0.87 -2.29 -1.89; Ti -0.32 -3.14 0.22"}, "path": {"about": "Energies here are r²SCAN's with the quicker settings, over form A, which is the lowest with the final ones. These hops can be repeated without end, and each round advances the guest by 2.44 Å along [1 0 1] on average.", "forms": {"A": {"energy, eV": 0.0, "form": "The guest is on a site of Si, 0.17 Å from its centre. Empty or shared site: Si (3.3 Å from the guest). An atom of Si (2.5 Å from the guest) lies off the sites, 2.24 Å from an atom of Si. An atom of Si (4.1 Å from the guest) lies off the sites, 2.21 Å from an atom of Si."}, "B": {"energy, eV": 0.5, "form": "The guest lies off the sites, 1.25 Å from the nearest. Empty or shared sites: Si (1.3 Å from the guest), Si (1.3 Å from the guest). An atom of Si (2.4 Å from the guest) lies off the sites, 2.24 Å from an atom of Si. An atom of Si (2.4 Å from the guest) lies off the sites, 2.24 Å from an atom of Si."}, "C": {"energy, eV": 0.24, "form": "The guest is on a site of Si, 0.44 Å from its centre. Empty or shared site: Si (3.2 Å from the guest). An atom of Si (2.3 Å from the guest) lies off the sites, 2.24 Å from an atom of Si. An atom of Si (3.9 Å from the guest) lies off the sites, 2.22 Å from an atom of Si."}, "D": {"energy, eV": 0.16, "form": "The guest is on a site of Si, 0.06 Å from its centre. Empty or shared site: Si (4.3 Å from the guest). An atom of Si (4.1 Å from the guest) lies off the sites, 2.25 Å from an atom of Si. An atom of Si (4.1 Å from the guest) lies off the sites, 2.24 Å from an atom of Si."}}, "hops": [{"from": "B", "to": "C", "in which": "an atom of Si moves 1.06 Å, the guest moves 0.99 Å and an atom of Si moves 0.98 Å", "top, eV": 0.5}, {"from": "C", "to": "D", "in which": "an atom of Si moves 1.48 Å, an atom of Si moves 1.44 Å, an atom of Si moves 1.11 Å and an atom of Si moves 1.11 Å", "top, eV": 0.6}, {"from": "D", "to": "C", "in which": "an atom of Si moves 2.65 Å, an atom of Si moves 1.31 Å and an atom of Si moves 1.02 Å", "top, eV": 0.69}, {"from": "C", "to": "B", "in which": "an atom of Si moves 1.06 Å, the guest moves 0.99 Å and an atom of Si moves 0.98 Å", "top, eV": 0.5}]}, "run_times": ["r²SCAN relaxation of the perfect supercell, in our DFT code (96 atoms): 31 s on 16 vCPUs (AMD EPYC).", "r²SCAN single points at the full cutoff, on the fine mesh with a search for lower electronic states, and on the coarse mesh, in our DFT code, 8 runs (96 to 97 atoms): 355 to 1,596 s each on 16 vCPUs (AMD EPYC, Intel Xeon).", "single points in PBEsol, RPBE, optB86b-vdW, in our DFT code (96 atoms): 50 s on 8 vCPUs (AMD EPYC).", "relaxations of a reference crystal or molecule in each functional, in our DFT code, 8 runs (2 to 8 atoms): 5 to 85 s each on 8 vCPUs (AMD EPYC).", "a search for forms and paths with the learned potential PET-OMat-S 1.0, which only proposes structures, 2 runs (97 atoms): 798 to 881 s each on 8 vCPUs (AMD EPYC, Intel Xeon).", "a stretch of the search for the lowest path, which is many r²SCAN relaxations and elastic bands, in our DFT code, 3 runs (97 atoms): 731 to 2,805 s each on 16 vCPUs (AMD EPYC, Intel Xeon).", "r²SCAN single points at the full cutoff, on the fine mesh with a search for lower electronic states, and on the coarse mesh, in our DFT code (97 atoms): 25 s on one H100.", "single points in PBEsol, RPBE, optB86b-vdW, in our DFT code (97 atoms): 42 s on one H100."]}